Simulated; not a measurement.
{"material": "R-3m Ba₂NF(10-14) on Pm-3m SrTiO₃(100)", "family": "junctions of semiconductors and insulators", "design": {"substrate": "SrTiO3", "film": "Ba2NF", "fit": 1}, "method": "One abrupt interface between two stoichiometric slabs in vacuum, at 0 K, with the film strained to the substrate. Indices are on the axes of each space group's standard setting. Each crystal was relaxed beforehand in r²SCAN+rVV10 in VASP. The learned potential PET-MAD ranked its faces and endings, and with D3 chose the arrangement, and but for magnetic metals and some other magnets set the film's thinning and inner displacements and each slab's far face, which DFT holds as they are. r²SCAN+rVV10 in our DFT code (PAW, 480 eV, dipole correction) relaxed up to 6 Å on each side of the interface, and the same atoms of each slab alone, for up to three pairs of endings. The values are those of the pair with the highest work of separation less the cost of its two cuts, which is the potential's less what the bare slabs gain in DFT. Band edges are those of the unstrained bulk crystals in HSE06, plus any spin–orbit shift from r²SCAN in VASP, lined up by the atoms' potentials in each slab's middle, and followed to the interface along any field there.", "check_against_measurements": {"summary": "The valence offsets were compared with published measurements on 103 pairs, whatever face was measured, and the conduction offsets on 40, many of them derived from measured gaps. They were 0.91 and 0.93 eV off (root mean square). Half of the valence offsets were within 0.38 eV, but 19 missed by over 1 eV, and the worst by 3.9 eV. Sorted afterwards, those with a face that is said to be made neutral by a partly filled plane, or with a warning of a field, did no better than predicting no change, and those with a gap of over 6 eV were about 1.2 eV off. The work and the dipole are unchecked. About a fifth of the library was added after this comparison: most of its magnets, ordered alloys and semimetals, every crystal of over 24 atoms, and those with Pr, Nd or a noble gas.", "properties": {"valence offset": {"bar": "missed, with a mean error in a change of 0.92 eV, against a bar of 0.35 and 1.76 for predicting no change", "least_change_taken_as_resolved": "0.95 eV"}, "conduction offset": {"bar": "missed, with a mean error in a change of 0.70 eV, against a bar of 0.35 and 1.42 for predicting no change", "least_change_taken_as_resolved": "0.95 eV"}}}, "known_limit": "Our DFT code often warns that a k-mesh, which is shifted off Γ, lacks the crystal's symmetry. For 107 bulk crystals with that warning, the HSE06 gaps were within 0.1 eV of VASP's. Its effect on the slabs is untested.", "warnings": ["Nothing tests how far the two crystals would react in time, or whether this interface could be grown. Other faces, endings or oxygen contents can give very different values."], "caution": "Some of these results are doubtful; see the notes after them.", "substrate": {"formula": "SrTiO3", "space_group": "Pm-3m", "lattice_lengths_A": [3.902, 3.902, 3.902], "face": "(100)", "cells_in_the_ending": 1, "outer_planes_before_relaxing": "TiO₂, SrO at 2.0 Å", "on_the_relaxed_bare_face": "each element's outermost atom lies at a depth of 0.0 Å for O, 0.1 Å for Ti and 1.8 Å for Sr", "hse06_gap_eV": 3.34, "r2scan_rvv10_gap_without_spin_orbit_coupling_eV": 2.27, "spin_orbit_coupling_included": true, "bare_ionisation_energy_eV": 7.16, "bare_electron_affinity_eV": 3.83}, "film": {"formula": "Ba2NF", "space_group": "R-3m", "lattice_lengths_A": [3.977, 3.977, 19.709], "face": "(10-14)", "cells_in_the_ending": 1, "outer_planes_before_relaxing": "Ba₂NF, Ba₂NF at 2.9 Å", "on_the_relaxed_bare_face": "each element's outermost atom lies at a depth of 0.0 Å for Ba, 0.3 Å for F and 0.4 Å for N", "note": "The lattice lengths are the unstrained crystal's, and the bare levels the strained film's.", "hse06_gap_eV": 1.84, "r2scan_rvv10_gap_without_spin_orbit_coupling_eV": 1.1, "spin_orbit_coupling_included": true, "bare_ionisation_energy_eV": 2.83, "bare_electron_affinity_eV": 0.99}, "fit": "1 cell of Ba₂NF(10-14) on 2 of SrTiO₃(100), with [1-210] along [010], in 30.5 Å² and 82 atoms; the film is strained by −1.9% and −2.6% in the plane and +1.5% along its normal", "values": {"valence_offset_eV": 1.67, "conduction_offset_eV": 0.17, "work_of_separation_J_per_m2": 3.0, "shortest_distance_across_A": 1.84, "interface_dipole_eV": -2.67, "alignment": "staggered (type II), with the lower conduction edge in SrTiO₃ and the higher valence edge in Ba₂NF"}, "standard_errors": {"valence_offset_eV": 0.06, "conduction_offset_eV": 0.06, "interface_dipole_eV": 0.06}, "definitions": {"valence_offset_eV": "The film's valence edge less the substrate's.", "conduction_offset_eV": "The film's conduction edge less the substrate's.", "work_of_separation_J_per_m2": "The energy to part the interface into two relaxed slabs, with the film still strained.", "shortest_distance_across_A": "The shortest distance between an atom of the substrate and one of the film.", "interface_dipole_eV": "How far joining raises the film's levels against the substrate's, from where a common vacuum level puts them.", "standard_errors": "Rough allowances for tied endings, a field in a slab, charge in r²SCAN's bands or a semimetal's gap on the k-mesh. They aren't statistical, and leave out the method's own error."}, "search": ["the learned potential PET-MAD, with D3's dispersion, relaxed 32 placings of 2 pairs of endings, and has a work of separation of 3.08 J/m² for this one", "SrTiO₃ ends, before relaxing and in one cell of its face, in TiO₂, SrO at 2.0 Å", "Ba₂NF ends, before relaxing and in one cell of its face, in Ba₂NF, Ba₂NF at 2.9 Å"], "other_endings": [], "bonding": "shortest distance across 1.84 Å (N–Ti, the film's atom first); contacts within 1.17 times their covalent radii and 0.7 Å of both atoms' shortest: N–Ti 3.3 per nm² at 1.84 Å, F–Ti 3.3 per nm² at 2.49 Å, Ba–O 26.3 per nm² at 2.72–2.86 Å", "structure": {"cell_A": [[3.902, 0.0, 0.0], [0.0, 7.804, 0.0], [0.0, 0.0, 53.76]], "symbols": "Sr O Ti O O Sr O Ti O O Sr O Ti O O Sr O Ti O O Sr O Ti O O Sr O Ti O O Sr O Ti O O Sr O Ti O O Sr O Ti O O Sr O Ti O O Ba N F Ba Ba N F Ba Ba N F Ba Ba N F Ba Ba N F Ba Ba N F Ba Ba N F Ba Ba N F Ba", "substrate_atoms": 50, "positions_from_the_learned_potential_A": [[0.0, 0.0, 7.12], [1.95, 1.95, 6.91], [1.95, 1.95, 8.81], [3.9, 1.95, 8.85], [1.95, 7.8, 8.85], [0.0, 0.0, 10.86], [1.95, 1.95, 10.82], [1.95, 1.95, 12.75], [0.0, 1.95, 12.75], [1.95, 0.0, 12.75], [0.0, 0.0, 14.7], [1.95, 1.95, 14.7], [1.95, 1.95, 16.66], [0.0, 1.95, 16.66], [1.95, 0.0, 16.66], [0.0, 0.0, 18.61], [1.95, 1.95, 18.61], [1.95, 1.95, 20.59], [0.01, 1.95, 20.55], [1.96, 7.79, 20.57], [3.9, 0.12, 22.52], [1.96, 1.95, 22.48], [1.95, 1.96, 24.73], [0.0, 1.94, 24.46], [1.96, 7.75, 24.55], [0.0, 3.9, 7.12], [1.95, 5.85, 6.91], [1.95, 5.85, 8.81], [3.9, 5.85, 8.85], [1.95, 3.9, 8.85], [0.0, 3.9, 10.86], [1.95, 5.85, 10.82], [1.95, 5.85, 12.75], [0.0, 5.85, 12.75], [1.95, 3.9, 12.75], [0.0, 3.9, 14.7], [1.95, 5.85, 14.7], [1.95, 5.85, 16.66], [0.0, 5.85, 16.66], [1.95, 3.9, 16.66], [0.0, 3.9, 18.61], [1.95, 5.85, 18.61], [1.92, 5.85, 20.49], [0.01, 5.86, 20.58], [1.96, 3.92, 20.57], [3.9, 3.79, 22.52], [1.96, 5.86, 22.54], [1.95, 5.86, 24.31], [0.01, 5.86, 24.59], [1.96, 3.96, 24.55], [1.94, 1.44, 46.85], [0.0, 7.58, 46.45], [0.0, 3.55, 46.63], [1.95, 5.67, 46.58], [3.9, 7.43, 43.89], [1.95, 5.55, 43.91], [1.95, 1.7, 44.01], [3.9, 3.75, 43.78], [1.95, 5.51, 40.99], [0.0, 3.72, 40.98], [0.0, 7.62, 40.97], [1.95, 1.92, 40.92], [3.9, 3.59, 38.12], [1.95, 1.8, 38.11], [1.95, 5.7, 38.1], [0.0, 7.8, 38.05], [1.95, 1.67, 35.26], [0.0, 7.68, 35.25], [0.0, 3.78, 35.24], [1.95, 5.88, 35.19], [3.9, 7.55, 32.39], [1.95, 5.76, 32.38], [1.95, 1.86, 32.37], [0.0, 3.96, 32.32], [1.95, 5.68, 29.6], [0.0, 3.86, 29.59], [0.01, 7.79, 29.41], [1.95, 2.07, 29.39], [0.0, 3.91, 26.52], [1.95, 1.94, 26.56], [1.96, 5.88, 26.83], [0.01, 0.01, 26.48]], "relaxed_positions_A": [[0.0, 0.0, 7.12], [1.95, 1.95, 6.91], [1.95, 1.95, 8.81], [3.9, 1.95, 8.85], [1.95, 7.8, 8.85], [0.0, 0.0, 10.86], [1.95, 1.95, 10.82], [1.95, 1.95, 12.75], [0.0, 1.95, 12.75], [1.95, 0.0, 12.75], [0.0, 0.0, 14.7], [1.95, 1.95, 14.7], [1.95, 1.95, 16.66], [0.0, 1.95, 16.66], [1.95, 0.0, 16.66], [0.0, 0.0, 18.61], [1.95, 1.95, 18.61], [1.95, 1.95, 20.6], [0.0, 1.95, 20.54], [1.95, 7.78, 20.57], [3.9, 0.12, 22.53], [1.95, 1.96, 22.47], [1.95, 1.96, 24.75], [0.0, 1.94, 24.48], [1.95, 7.75, 24.54], [0.0, 3.9, 7.12], [1.95, 5.85, 6.91], [1.95, 5.85, 8.81], [3.9, 5.85, 8.85], [1.95, 3.9, 8.85], [0.0, 3.9, 10.86], [1.95, 5.85, 10.82], [1.95, 5.85, 12.75], [0.0, 5.85, 12.75], [1.95, 3.9, 12.75], [0.0, 3.9, 14.7], [1.95, 5.85, 14.7], [1.95, 5.85, 16.66], [0.0, 5.85, 16.66], [1.95, 3.9, 16.66], [0.0, 3.9, 18.61], [1.95, 5.85, 18.61], [1.95, 5.85, 20.51], [-0.0, 5.85, 20.58], [1.95, 3.92, 20.56], [3.9, 3.78, 22.54], [1.95, 5.84, 22.54], [1.95, 5.85, 24.33], [0.0, 5.86, 24.59], [1.95, 3.95, 24.56], [1.94, 1.51, 46.85], [0.0, 7.65, 46.45], [0.0, 3.61, 46.63], [1.95, 5.73, 46.58], [3.9, 7.5, 43.89], [1.95, 5.61, 43.91], [1.95, 1.77, 44.01], [3.9, 3.81, 43.78], [1.95, 5.57, 40.99], [0.0, 3.79, 40.98], [0.0, 7.68, 40.97], [1.95, 1.98, 40.92], [3.9, 3.65, 38.12], [1.95, 1.86, 38.11], [1.95, 5.76, 38.1], [0.0, 7.86, 38.05], [1.95, 1.73, 35.26], [0.0, 7.75, 35.25], [0.0, 3.84, 35.24], [1.95, 5.94, 35.19], [3.9, 7.61, 32.39], [1.95, 5.83, 32.38], [1.95, 1.92, 32.37], [0.0, 4.02, 32.32], [1.95, 5.72, 29.59], [0.0, 3.87, 29.57], [0.0, 7.78, 29.37], [1.95, 2.06, 29.42], [0.0, 3.91, 26.55], [1.95, 1.93, 26.59], [1.95, 5.88, 26.81], [0.0, 0.0, 26.49]], "largest_force_eV_per_A": 0.046}, "notes_on_the_results": {"warnings": ["The slab of Ba₂NF carries a field, by which its levels are put 0.42 eV lower at the interface than in its middle. The values are less sure for that.", "Alone, the slab of Ba₂NF has states deep in its gap, as a face that isn't fully reconstructed does. Its bare levels, the dipole and the work may therefore be far from a real surface's, and so may the line-up where the crystals hardly bond."]}, "run_times": ["structure search with the learned potential PET-MAD and D3 (82 atoms): 170 s on 16 vCPUs (AMD EPYC).", "r²SCAN+rVV10 potentials and edges of a bulk crystal in our DFT code, 2 runs (4 to 5 atoms): 4 to 5 s each on 16 vCPUs (AMD EPYC).", "HSE06 band edges of a bulk crystal in our DFT code, 2 runs (4 to 5 atoms): 5 s each on 16 vCPUs (AMD EPYC, Intel Xeon).", "r²SCAN+rVV10 relaxation of a slab in our DFT code, 2 runs (50 to 82 atoms): 50 to 168 s each on 16 vCPUs (AMD EPYC).", "r²SCAN+rVV10 single point of a slab in our DFT code, 2 runs (50 to 82 atoms): 42 to 130 s each on 16 vCPUs (AMD EPYC).", "r²SCAN+rVV10 relaxation of a slab in our DFT code (32 atoms): 127 s on 16 vCPUs (Intel Xeon).", "r²SCAN+rVV10 single point of a slab in our DFT code (32 atoms): 40 s on 16 vCPUs (AMD EPYC)."]}